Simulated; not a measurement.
{"formula": "Pb2MoO3F4", "space_group": "Cc", "property": "Bader charges", "method": {"name": "r²SCAN, with Bader's analysis of the density", "program": "our DFT code", "known_error": "In our tests on over 100 crystals, our DFT code's and VASP's mean charges of an element differed by 0.01 e in the median, and by about 0.3 e at most, in perchlorates, where our DFT code's match a calculation with all the electrons."}, "notes": ["Sites are numbered by element in the order of the structure's list, and are given only where an element's atoms differ by 0.05 e or more.", "A Bader charge is not an oxidation state: in a salt it's usually smaller, and in an alloy it also counts how the atoms share the space.", "Our own script averages the atoms' charges, and gives any maximum of the density on a bond between two like atoms of a non-metal or metalloid to those atoms.", "The values leave out spin–orbit coupling.", "The remaining notes are on the crystal's structure and ground state.", "In a wide-gap oxide of Ti, V, Nb, Ta, Mo or W, the gap in r²SCAN is typically 0 to 15% below the measured edge of absorption, by our tests."], "values": {"mean_charges_e": {"Pb": 1.62, "Mo": 2.83, "O": -0.98, "F": -0.78}, "charges_of_unlike_sites_e": {"O1": -0.87, "O2": -0.94, "O3": -1.13}, "mean_basin_volumes_Å3": {"Pb": 20.6, "Mo": 8.8, "O": 13.9, "F": 13.5}}, "structure": {"cell": {"a": 10.951, "b": 9.355, "c": 7.11, "beta": 126.77}, "sites": [["Pb", "4a", 0, 0.1093, 0], ["Pb", "4a", 0.222, 0.2941, 0.7406], ["Mo", "4a", 0.4112, 0.0366, 0.6003], ["O", "4a", 0.0918, 0.4027, 0.2272], ["O", "4a", 0.3002, 0.1801, 0.4271], ["O", "4a", 0.39, 0.0686, 0.8409], ["F", "4a", 0.0024, 0.3334, 0.7557], ["F", "4a", 0.0238, 0.1353, 0.4404], ["F", "4a", 0.2067, 0.0972, 0.9497], ["F", "4a", 0.3455, 0.4394, 0.0999]], "relaxed_in": "r²SCAN", "starting_structure": "a guess, made by putting other elements into another crystal's structure, and relaxing or resizing it with learned potentials"}, "ground_state": {"method": "r²SCAN", "program": "our DFT code", "energy_above_hull_meV_per_atom": 0, "magnetic_order": "none"}, "run_times": {"this_property": ["Our DFT code, r²SCAN single point with Bader charges (20 atoms, 144 k-points): 27 s on 16 vCPUs (Intel Xeon)."]}}